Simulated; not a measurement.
{"material": "amorphous Si₈₈Y₁₂ oxynitride with 14% N", "family": "silicate, aluminate and oxynitride glasses", "design": {"Al": 0, "Mg": 0, "Sr": 0, "La": 0, "Y": 12, "Sc": 0, "Ta": 0, "Ti": 0, "nitrogen": 14}, "nominal_atomic_percent": {"Si": 31.28, "Y": 4.27, "O": 55.43, "N": 9.02}, "method": "One small cell of this glass, which a learned potential quenched from the melt. r²SCAN in the DFT code relaxed the atoms without spin, in a cell whose volume the potential had set, and HSE06 was run on the result. A gap lies between a cell's highest filled and lowest empty levels at Γ, so tail and defect states count. The formation energy is from the elements' crystals and O₂ and N₂ molecules, with no correction. The quench is many orders of magnitude faster than any real melt's, and the glass has no hydrogen or pores, so a deposited film may be denser or lighter. This composition may crystallise, unmix or lose nitrogen when it is really melted.", "check_against_measurements": "None of these values has been checked against measurements.", "atoms_in_the_cell": {"N": 7, "O": 44, "Si": 25, "Y": 3}, "shows_crystalline_order": false, "formation_energy_ev_per_atom": -2.683, "r2scan_gap_ev": 3.921, "hse06_gap_ev": 4.832, "relaxation": {"converged": true, "steps": 9, "energy_change_ev": -0.108, "largest_force_left_ev_per_angstrom": 0.046}, "structure_from_the_learned_potential": {"cubic_cell_side_angstrom": 10.357, "positions_angstrom": {"N": [[4.876, 2.065, 5.728], [6.282, 8.793, 1.723], [8.745, 6.192, 8.791], [3.191, 1.669, 3.346], [8.731, 0.873, 7.61], [9.338, 2.46, 1.716], [5.799, 7.1, 8.239]], "O": [[10.058, 6.869, 6.428], [8.933, 4.462, 6.581], [0.749, 4.941, 7.873], [8.735, 7.209, 4.048], [8.422, 4.962, 0.95], [8.832, 9.267, 5.86], [0.547, 1.974, 3.843], [7.407, 10.051, 0.003], [4.311, 4.685, 6.33], [6.749, 3.011, 0.761], [9.104, 9.957, 1.897], [6.429, 10.097, 6.702], [5.28, 6.325, 1.706], [4.963, 9.469, 9.466], [0.391, 2.293, 7.932], [1.587, 9.725, 3.678], [9.106, 4.178, 3.836], [2.42, 3.032, 6.732], [8.051, 8.719, 8.307], [5.249, 0.819, 1.09], [6.936, 4.714, 4.93], [8.477, 7.532, 0.861], [1.426, 7.077, 2.948], [4.115, 2.932, 0.688], [7.579, 7.045, 6.441], [3.786, 7.425, 10.183], [1.132, 0.807, 1.656], [0.86, 4.401, 2.546], [3.723, 8.321, 2.753], [5.852, 7.183, 3.971], [3.922, 9.987, 6.311], [2.722, 7.924, 5.189], [3.286, 8.069, 7.745], [2.288, 3.549, 9.352], [2.807, 5.546, 1.353], [8.466, 2.21, 5.289], [8.783, 3.051, 9.466], [0.332, 6.165, 0.626], [4.558, 2.854, 8.286], [5.578, 2.702, 2.999], [1.327, 9.773, 6.646], [5.468, 0.263, 4.228], [9.957, 0.777, 10.007], [4.54, 5.023, 9.783]], "Si": [[2.692, 8.972, 6.501], [3.893, 3.554, 9.594], [1.795, 0.937, 3.134], [5.244, 0.388, 5.85], [5.239, 7.775, 2.597], [5.415, 2.369, 1.426], [5.817, 9.87, 0.407], [7.94, 9.044, 1.199], [8.892, 7.63, 5.568], [2.335, 8.263, 3.629], [7.452, 7.234, 8.127], [9.447, 1.709, 8.791], [4.103, 6.054, 0.574], [4.08, 3.162, 6.724], [1.328, 5.821, 1.891], [10.183, 3.24, 3.006], [8.31, 3.32, 0.628], [4.51, 8.006, 8.835], [4.669, 1.74, 3.999], [1.473, 3.5, 7.965], [7.951, 9.889, 7.192], [9.943, 0.879, 1.246], [9.15, 6.235, 0.113], [9.705, 5.607, 7.423], [8.247, 3.777, 5.263]], "Y": [[5.481, 6.301, 5.964], [7.505, 5.801, 3.08], [10.252, 0.932, 5.939]]}}, "structure_relaxed_by_dft": {"cubic_cell_side_angstrom": 10.357, "positions_angstrom": {"N": [[4.909, 2.087, 5.735], [6.293, 8.799, 1.693], [8.757, 6.176, 8.783], [3.194, 1.698, 3.401], [8.74, 0.835, 7.608], [9.356, 2.47, 1.693], [5.786, 7.085, 8.265]], "O": [[10.059, 6.85, 6.42], [8.927, 4.446, 6.584], [0.754, 4.931, 7.883], [8.727, 7.174, 4.058], [8.424, 4.971, 0.942], [8.803, 9.223, 5.871], [0.54, 1.981, 3.842], [7.415, 10.093, 0.005], [4.353, 4.7, 6.387], [6.758, 3.018, 0.757], [9.137, 9.953, 1.868], [6.418, 10.063, 6.724], [5.264, 6.342, 1.679], [4.979, 9.47, 9.453], [0.375, 2.293, 7.889], [1.607, 9.742, 3.666], [9.095, 4.163, 3.855], [2.454, 3.051, 6.751], [8.031, 8.684, 8.325], [5.262, 0.821, 1.103], [6.924, 4.678, 4.94], [8.478, 7.561, 0.799], [1.416, 7.102, 2.956], [4.118, 2.952, 0.716], [7.561, 6.992, 6.455], [3.743, 7.445, 10.178], [1.164, 0.841, 1.646], [0.833, 4.427, 2.549], [3.734, 8.332, 2.736], [5.859, 7.184, 3.953], [3.919, 10.018, 6.291], [2.77, 7.932, 5.165], [3.334, 8.048, 7.696], [2.264, 3.516, 9.37], [2.791, 5.555, 1.369], [8.452, 2.188, 5.289], [8.762, 3.029, 9.446], [0.331, 6.191, 0.632], [4.555, 2.848, 8.32], [5.611, 2.692, 3.001], [1.329, 9.742, 6.608], [5.47, 0.282, 4.237], [9.985, 0.794, 9.993], [4.481, 5.034, 9.768]], "Si": [[2.71, 8.98, 6.483], [3.87, 3.544, 9.61], [1.813, 0.965, 3.132], [5.262, 0.403, 5.856], [5.251, 7.786, 2.584], [5.428, 2.374, 1.429], [5.834, 9.889, 0.394], [7.949, 9.065, 1.178], [8.865, 7.588, 5.58], [2.349, 8.285, 3.616], [7.436, 7.201, 8.133], [9.457, 1.703, 8.771], [4.075, 6.071, 0.566], [4.115, 3.17, 6.751], [1.313, 5.841, 1.908], [10.172, 3.244, 3.011], [8.323, 3.328, 0.611], [4.504, 8.01, 8.847], [4.69, 1.762, 4.013], [1.48, 3.486, 7.961], [7.936, 9.85, 7.215], [9.97, 0.886, 1.233], [9.157, 6.248, 0.103], [9.715, 5.585, 7.413], [8.234, 3.745, 5.275]], "Y": [[5.37, 6.399, 6.013], [7.455, 5.749, 3.14], [10.222, 0.877, 5.916]]}}, "run_times": ["a learned potential's quench at 7 K/ps in LAMMPS, 4 melts to a run, 4 runs (397 to 402 atoms): 2,911 to 4,230 s each on 4 vCPUs (AMD EPYC, Intel Xeon).", "a learned potential's quench of 6 small cells in LAMMPS (79 atoms): 269 s on 4 vCPUs (AMD EPYC).", "r²SCAN relaxation, 6 runs (79 to 81 atoms): 29 to 46 s each on 16 vCPUs (AMD EPYC, Intel Xeon).", "r²SCAN single point, 6 runs (79 to 81 atoms): 5 to 9 s each on 16 vCPUs (AMD EPYC, Intel Xeon).", "HSE06 single point, 6 runs (79 to 81 atoms): 12 to 59 s each on 16 vCPUs (AMD EPYC, Intel Xeon)."]}